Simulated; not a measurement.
{"material": "P-42₁m AgYTe₂(001) on Pm-3m Sr₃BiN(100)", "family": "junctions of semiconductors and insulators", "design": {"substrate": "Sr3BiN", "film": "AgYTe2", "fit": 1}, "method": "One abrupt interface between two stoichiometric slabs in vacuum, at 0 K, with the film strained to the substrate. Indices are on the axes of each space group's standard setting. Each crystal was relaxed beforehand in r²SCAN+rVV10 in VASP. The learned potential PET-MAD ranked its faces and endings, and with D3 chose the arrangement, and but for magnetic metals and some other magnets set the film's thinning and inner displacements and each slab's far face, which DFT holds as they are. r²SCAN+rVV10 in our DFT code (PAW, 480 eV, dipole correction) relaxed up to 6 Å on each side of the interface, and the same atoms of each slab alone, for up to three pairs of endings. The values are those of the pair with the highest work of separation less the cost of its two cuts, which is the potential's less what the bare slabs gain in DFT. Band edges are those of the unstrained bulk crystals in HSE06, plus any spin–orbit shift, lined up by the atoms' potentials in each slab's middle, and followed to the interface along any field there. The spin–orbit shifts of Sr₃BiN are HSE06's own, on that build. They're how far the whole zone's edges move, against the mean potential, when the coupling is turned on. The spin–orbit shifts of AgYTe₂ are from r²SCAN in VASP.", "check_against_measurements": {"summary": "The valence offsets were compared with published measurements on 103 pairs, whatever face was measured, and the conduction offsets on 40, many of them derived from measured gaps. They were 0.91 and 0.93 eV off (root mean square). Half of the valence offsets were within 0.38 eV, but 19 missed by over 1 eV, and the worst by 3.9 eV. Sorted afterwards, those with a face that is said to be made neutral by a partly filled plane, or with a warning of a field, did no better than predicting no change, and those with a gap of over 6 eV were about 1.2 eV off. The work and the dipole are unchecked. About a fifth of the library was added after this comparison: most of its magnets, ordered alloys and semimetals, every crystal of over 24 atoms, and those with Pr, Nd or a noble gas.", "properties": {"valence offset": {"bar": "missed, with a mean error in a change of 0.92 eV, against a bar of 0.35 and 1.76 for predicting no change", "least_change_taken_as_resolved": "0.95 eV"}, "conduction offset": {"bar": "missed, with a mean error in a change of 0.70 eV, against a bar of 0.35 and 1.42 for predicting no change", "least_change_taken_as_resolved": "0.95 eV"}}}, "warnings": ["Nothing tests how far the two crystals would react in time, or whether this interface could be grown. Other faces, endings or oxygen contents can give very different values."], "caution": "Some of these results are doubtful; see the notes after them.", "substrate": {"formula": "Sr3BiN", "space_group": "Pm-3m", "lattice_lengths_A": [5.209, 5.209, 5.209], "face": "(100)", "cells_in_the_ending": 2, "outer_planes_before_relaxing": "Sr₂N, Sr₂Bi₂ at 2.6 Å", "on_the_relaxed_bare_face": "each element's outermost atom lies at a depth of 0.0 Å for Sr, 0.1 Å for N and 2.4 Å for Bi", "hse06_gap_eV": 0.58, "r2scan_rvv10_gap_without_spin_orbit_coupling_eV": 0.55, "spin_orbit_coupling_included": true, "bare_ionisation_energy_eV": 2.07, "bare_electron_affinity_eV": 1.5}, "film": {"formula": "AgYTe2", "space_group": "P-42_1m", "lattice_lengths_A": [7.124, 7.124, 4.634], "face": "(001)", "cells_in_the_ending": 1, "outer_planes_before_relaxing": "Te₂, Y at 0.4 Å, Ag₂ at 1.3 Å, Y at 2.3 Å", "on_the_relaxed_bare_face": "each element's outermost atom lies at a depth of 0.0 Å for Te, 0.7 Å for Y and 1.3 Å for Ag", "note": "The lattice lengths are the unstrained crystal's, and the bare levels the strained film's.", "hse06_gap_eV": 1.42, "r2scan_rvv10_gap_without_spin_orbit_coupling_eV": 1.08, "spin_orbit_coupling_included": true, "bare_ionisation_energy_eV": 5.08, "bare_electron_affinity_eV": 3.66}, "fit": "2 cells of AgYTe₂(001) on 4 of Sr₃BiN(100), with [1-10] along [001], in 108.5 Å² and 180 atoms; the film is strained by +3.4% and +3.4% in the plane and −3.9% along its normal", "values": {"valence_offset_eV": -0.83, "conduction_offset_eV": 0.01, "work_of_separation_J_per_m2": 1.17, "shortest_distance_across_A": 2.09, "interface_dipole_eV": 2.18, "alignment": "between types I and II, as the two conduction edges are nearly level"}, "standard_errors": {}, "definitions": {"valence_offset_eV": "The film's valence edge less the substrate's.", "conduction_offset_eV": "The film's conduction edge less the substrate's.", "work_of_separation_J_per_m2": "The energy to part the interface into two relaxed slabs, with the film still strained.", "shortest_distance_across_A": "The shortest distance between an atom of the substrate and one of the film.", "interface_dipole_eV": "How far joining raises the film's levels against the substrate's, from where a common vacuum level puts them."}, "search": ["the learned potential PET-MAD, with D3's dispersion, relaxed 32 placings, and has a work of separation of 1.13 J/m² for this one", "Sr₃BiN(100) is made neutral by a partly filled outer plane, and ends, before relaxing and in 2 cells of its face, in Sr₂N, Sr₂Bi₂ at 2.6 Å", "AgYTe₂ ends, before relaxing and in one cell of its face, in Te₂, Y at 0.4 Å, Ag₂ at 1.3 Å, Y at 2.3 Å"], "other_endings": [], "bonding": "shortest distance across 2.09 Å (Y–N, the film's atom first); contacts within 1.17 times their covalent radii and 0.7 Å of both atoms' shortest: Y–N 1.8 per nm² at 2.09–2.12 Å, Te–Sr 5.5 per nm² at 3.19–3.38 Å, Ag–Sr 1.8 per nm² at 3.58–3.60 Å", "structure": {"cell_A": [[0.0, 10.418, 0.0], [-10.418, 0.0, 0.0], [0.0, 0.0, 61.44]], "symbols": "Sr Sr N Sr Bi Sr Bi Sr Sr N Sr Sr N Sr Bi Sr Bi Sr Sr N Sr Sr N Sr Bi Sr Bi Sr Sr N Sr Sr N Sr Bi Sr Bi Sr Sr N Sr Sr N Sr Bi Sr Bi Sr Sr N Sr Sr N Sr Bi Sr Bi Sr Sr N Sr Sr N Sr Bi Sr Bi Sr Sr N Sr Sr N Sr Bi Sr Bi Sr Sr N Sr Sr N Sr Bi Sr Bi Sr Sr N Sr Sr N Sr Bi Sr Bi Sr Sr N Te Te Y Ag Ag Y Te Te Te Te Y Ag Ag Y Te Te Te Te Y Ag Ag Y Te Te Te Te Y Ag Ag Y Te Te Te Te Y Ag Ag Y Te Te Te Te Y Ag Ag Y Te Te Te Te Y Ag Ag Y Te Te Te Te Y Ag Ag Y Te Te Te Te Y Ag Ag Y Te Te Te Te Y Ag Ag Y Te Te", "substrate_atoms": 100, "positions_from_the_learned_potential_A": [[-0.29, 2.61, 6.72], [-3.16, 0.0, 6.6], [-2.52, 2.59, 6.69], [-2.96, 2.6, 9.13], [-10.41, 10.42, 9.05], [-7.6, 2.6, 9.21], [-5.25, 10.42, 9.37], [-0.03, 2.6, 11.63], [-2.58, 0.0, 11.73], [-2.6, 2.6, 11.8], [-5.19, 2.6, 11.86], [-7.84, 0.0, 11.74], [-7.81, 2.6, 11.67], [-2.6, 2.6, 14.35], [0.0, 0.0, 14.35], [-7.81, 2.6, 14.35], [-5.21, 0.0, 14.35], [0.0, 2.6, 16.95], [-2.6, 0.0, 16.95], [-2.6, 2.6, 16.95], [-5.21, 2.6, 16.95], [-7.81, 0.0, 16.95], [-7.81, 2.6, 16.95], [-2.6, 2.6, 19.56], [0.0, 0.0, 19.56], [-7.81, 2.6, 19.56], [-5.21, 0.0, 19.56], [0.0, 2.6, 22.16], [-2.6, 0.0, 22.16], [-2.6, 2.6, 22.16], [-5.21, 2.6, 22.16], [-7.81, 0.0, 22.16], [-7.81, 2.6, 22.16], [-2.6, 2.6, 24.77], [0.0, 0.0, 24.77], [-7.81, 2.6, 24.77], [-5.21, 0.0, 24.77], [-10.39, 2.6, 27.24], [-2.64, 10.41, 27.4], [-2.59, 2.6, 27.44], [-5.19, 2.61, 27.44], [-7.79, 10.38, 27.38], [-7.78, 2.61, 27.36], [-2.26, 2.6, 29.88], [-0.01, 0.04, 29.69], [-7.93, 2.61, 29.83], [-5.26, 10.41, 30.02], [-5.04, 2.62, 32.29], [-8.36, 0.31, 32.55], [-7.31, 2.6, 32.92], [-0.29, 7.81, 6.72], [-3.16, 5.21, 6.6], [-2.52, 7.8, 6.69], [-2.96, 7.81, 9.13], [-10.41, 5.21, 9.05], [-7.6, 7.81, 9.21], [-5.25, 5.21, 9.37], [-0.03, 7.81, 11.63], [-2.58, 5.21, 11.73], [-2.6, 7.81, 11.8], [-5.19, 7.81, 11.86], [-7.84, 5.21, 11.74], [-7.81, 7.81, 11.67], [-2.6, 7.81, 14.35], [0.0, 5.21, 14.35], [-7.81, 7.81, 14.35], [-5.21, 5.21, 14.35], [0.0, 7.81, 16.95], [-2.6, 5.21, 16.95], [-2.6, 7.81, 16.95], [-5.21, 7.81, 16.95], [-7.81, 5.21, 16.95], [-7.81, 7.81, 16.95], [-2.6, 7.81, 19.56], [0.0, 5.21, 19.56], [-7.81, 7.81, 19.56], [-5.21, 5.21, 19.56], [0.0, 7.81, 22.16], [-2.6, 5.21, 22.16], [-2.6, 7.81, 22.16], [-5.21, 7.81, 22.16], [-7.81, 5.21, 22.16], [-7.81, 7.81, 22.16], [-2.6, 7.81, 24.77], [0.0, 5.21, 24.77], [-7.81, 7.81, 24.77], [-5.21, 5.21, 24.77], [-0.01, 7.82, 27.26], [-2.64, 5.22, 27.4], [-2.62, 7.81, 27.5], [-5.27, 7.81, 27.56], [-7.8, 5.24, 27.38], [-7.85, 7.81, 27.34], [-2.43, 7.81, 29.98], [-0.01, 5.16, 29.69], [-8.35, 7.81, 30.07], [-5.26, 5.22, 30.01], [-5.95, 7.81, 32.56], [-8.37, 4.91, 32.55], [-8.42, 7.8, 32.67], [-8.21, 2.59, 54.84], [-8.82, 7.8, 54.84], [-0.71, 2.59, 54.1], [-8.52, 5.2, 53.58], [-8.52, 10.41, 53.58], [-5.91, 2.6, 52.76], [-0.7, 0.37, 52.21], [-5.91, 10.03, 52.22], [-8.05, 2.6, 50.32], [-8.98, 7.81, 50.32], [-0.7, 2.6, 50.03], [-8.52, 5.2, 49.08], [-8.52, 10.41, 49.08], [-5.91, 2.6, 48.14], [-0.7, 0.46, 47.85], [-5.92, 9.95, 47.85], [-8.05, 2.6, 45.86], [-8.98, 7.81, 45.86], [-0.7, 2.6, 45.57], [-8.52, 5.2, 44.63], [-8.52, 10.41, 44.63], [-5.91, 2.6, 43.68], [-0.7, 0.46, 43.39], [-5.92, 9.95, 43.39], [-8.05, 2.6, 41.41], [-8.98, 7.81, 41.41], [-0.7, 2.6, 41.12], [-8.52, 5.2, 40.17], [-8.52, 10.41, 40.17], [-5.91, 2.6, 39.23], [-0.77, 0.47, 38.91], [-5.89, 9.97, 38.99], [-8.41, 2.6, 37.36], [-8.76, 7.8, 37.07], [-0.92, 2.6, 36.51], [-8.94, 5.13, 36.13], [-8.92, 0.06, 36.12], [-6.74, 2.6, 34.98], [-0.69, 0.34, 34.31], [-5.89, 10.11, 34.75], [-3.0, 7.8, 54.84], [-3.61, 2.59, 54.84], [-5.91, 7.8, 54.1], [-3.31, 10.41, 53.58], [-3.31, 5.2, 53.58], [-0.7, 7.81, 52.76], [-5.91, 5.58, 52.21], [-0.7, 4.83, 52.22], [-2.84, 7.81, 50.32], [-3.77, 2.6, 50.32], [-5.91, 7.81, 50.03], [-3.31, 10.41, 49.08], [-3.31, 5.2, 49.08], [-0.7, 7.81, 48.14], [-5.91, 5.67, 47.85], [-0.71, 4.74, 47.85], [-2.84, 7.81, 45.86], [-3.77, 2.6, 45.86], [-5.91, 7.81, 45.57], [-3.31, 10.41, 44.63], [-3.31, 5.2, 44.63], [-0.7, 7.81, 43.68], [-5.91, 5.67, 43.39], [-0.71, 4.74, 43.39], [-2.84, 7.81, 41.41], [-3.77, 2.6, 41.41], [-5.91, 7.81, 41.12], [-3.31, 10.41, 40.17], [-3.31, 5.2, 40.17], [-0.7, 7.81, 39.23], [-5.89, 5.64, 38.98], [-0.77, 4.73, 38.91], [-2.65, 7.8, 36.84], [-3.94, 2.6, 36.69], [-5.63, 7.81, 36.82], [-3.15, 10.38, 35.82], [-3.15, 5.23, 35.8], [-9.85, 7.81, 34.21], [-5.88, 5.51, 34.74], [-0.69, 4.86, 34.31]], "relaxed_positions_A": [[-0.29, 2.61, 6.72], [-3.16, 0.0, 6.6], [-2.52, 2.59, 6.69], [-2.96, 2.6, 9.13], [-10.41, 10.42, 9.05], [-7.6, 2.6, 9.21], [-5.25, 10.42, 9.37], [-0.03, 2.6, 11.63], [-2.58, 0.0, 11.73], [-2.6, 2.6, 11.8], [-5.19, 2.6, 11.86], [-7.84, 0.0, 11.74], [-7.81, 2.6, 11.67], [-2.6, 2.6, 14.35], [0.0, 0.0, 14.35], [-7.81, 2.6, 14.35], [-5.21, 0.0, 14.35], [0.0, 2.6, 16.95], [-2.6, 0.0, 16.95], [-2.6, 2.6, 16.95], [-5.21, 2.6, 16.95], [-7.81, 0.0, 16.95], [-7.81, 2.6, 16.95], [-2.6, 2.6, 19.56], [0.0, 0.0, 19.56], [-7.81, 2.6, 19.56], [-5.21, 0.0, 19.56], [0.0, 2.6, 22.16], [-2.6, 0.0, 22.16], [-2.6, 2.6, 22.16], [-5.21, 2.6, 22.16], [-7.81, 0.0, 22.16], [-7.81, 2.6, 22.16], [-2.6, 2.6, 24.77], [0.0, 0.0, 24.77], [-7.81, 2.6, 24.77], [-5.21, 0.0, 24.77], [-10.4, 2.6, 27.22], [-2.64, 10.41, 27.39], [-2.59, 2.6, 27.44], [-5.2, 2.6, 27.44], [-7.8, 10.39, 27.37], [-7.79, 2.6, 27.37], [-2.27, 2.6, 29.86], [-0.01, 0.04, 29.7], [-7.95, 2.6, 29.81], [-5.28, 10.4, 30.02], [-5.03, 2.61, 32.24], [-8.34, 0.3, 32.54], [-7.3, 2.6, 32.95], [-0.29, 7.81, 6.72], [-3.16, 5.21, 6.6], [-2.52, 7.8, 6.69], [-2.96, 7.81, 9.13], [-10.41, 5.21, 9.05], [-7.6, 7.81, 9.21], [-5.25, 5.21, 9.37], [-0.03, 7.81, 11.63], [-2.58, 5.21, 11.73], [-2.6, 7.81, 11.8], [-5.19, 7.81, 11.86], [-7.84, 5.21, 11.74], [-7.81, 7.81, 11.67], [-2.6, 7.81, 14.35], [0.0, 5.21, 14.35], [-7.81, 7.81, 14.35], [-5.21, 5.21, 14.35], [0.0, 7.81, 16.95], [-2.6, 5.21, 16.95], [-2.6, 7.81, 16.95], [-5.21, 7.81, 16.95], [-7.81, 5.21, 16.95], [-7.81, 7.81, 16.95], [-2.6, 7.81, 19.56], [0.0, 5.21, 19.56], [-7.81, 7.81, 19.56], [-5.21, 5.21, 19.56], [0.0, 7.81, 22.16], [-2.6, 5.21, 22.16], [-2.6, 7.81, 22.16], [-5.21, 7.81, 22.16], [-7.81, 5.21, 22.16], [-7.81, 7.81, 22.16], [-2.6, 7.81, 24.77], [0.0, 5.21, 24.77], [-7.81, 7.81, 24.77], [-5.21, 5.21, 24.77], [-0.01, 7.81, 27.25], [-2.64, 5.22, 27.39], [-2.62, 7.81, 27.49], [-5.27, 7.81, 27.55], [-7.81, 5.24, 27.37], [-7.85, 7.81, 27.37], [-2.44, 7.81, 29.95], [-0.01, 5.16, 29.7], [-8.33, 7.81, 30.03], [-5.28, 5.23, 30.02], [-5.91, 7.81, 32.56], [-8.34, 4.91, 32.54], [-8.39, 7.81, 32.67], [-8.21, 2.59, 54.89], [-8.82, 7.8, 54.89], [-0.7, 2.59, 54.15], [-8.51, 5.2, 53.63], [-8.52, 10.4, 53.64], [-5.91, 2.6, 52.81], [-0.7, 0.37, 52.27], [-5.91, 10.03, 52.27], [-8.05, 2.6, 50.37], [-8.98, 7.81, 50.37], [-0.7, 2.6, 50.08], [-8.52, 5.2, 49.13], [-8.52, 10.41, 49.13], [-5.91, 2.6, 48.19], [-0.7, 0.46, 47.9], [-5.91, 9.95, 47.9], [-8.05, 2.6, 45.91], [-8.98, 7.81, 45.91], [-0.7, 2.6, 45.62], [-8.52, 5.2, 44.68], [-8.52, 10.41, 44.68], [-5.91, 2.6, 43.74], [-0.7, 0.46, 43.45], [-5.91, 9.95, 43.45], [-8.05, 2.6, 41.46], [-8.98, 7.81, 41.46], [-0.7, 2.6, 41.17], [-8.52, 5.2, 40.22], [-8.52, 10.41, 40.22], [-5.91, 2.6, 39.28], [-0.78, 0.47, 38.96], [-5.88, 9.97, 39.03], [-8.4, 2.6, 37.39], [-8.77, 7.81, 37.1], [-0.91, 2.6, 36.55], [-8.83, 5.13, 36.1], [-8.8, 0.07, 36.08], [-6.72, 2.6, 34.99], [-0.65, 0.34, 34.37], [-5.89, 10.1, 34.78], [-3.0, 7.8, 54.89], [-3.61, 2.59, 54.89], [-5.91, 7.8, 54.15], [-3.3, 10.41, 53.63], [-3.31, 5.2, 53.64], [-0.7, 7.81, 52.81], [-5.91, 5.58, 52.27], [-0.7, 4.82, 52.27], [-2.84, 7.81, 50.37], [-3.77, 2.6, 50.37], [-5.91, 7.81, 50.08], [-3.31, 10.41, 49.13], [-3.31, 5.2, 49.13], [-0.7, 7.81, 48.19], [-5.91, 5.67, 47.9], [-0.7, 4.74, 47.9], [-2.84, 7.81, 45.91], [-3.77, 2.6, 45.91], [-5.91, 7.81, 45.62], [-3.31, 10.41, 44.68], [-3.31, 5.2, 44.68], [-0.7, 7.81, 43.74], [-5.91, 5.67, 43.45], [-0.7, 4.74, 43.45], [-2.84, 7.81, 41.46], [-3.77, 2.6, 41.46], [-5.91, 7.81, 41.17], [-3.31, 10.41, 40.22], [-3.31, 5.2, 40.22], [-0.7, 7.81, 39.28], [-5.88, 5.65, 39.03], [-0.78, 4.73, 38.96], [-2.67, 7.81, 36.91], [-3.93, 2.6, 36.74], [-5.65, 7.81, 36.85], [-3.11, 10.39, 35.88], [-3.12, 5.23, 35.87], [-9.82, 7.81, 34.19], [-5.87, 5.52, 34.78], [-0.65, 4.86, 34.36]], "largest_force_eV_per_A": 0.055}, "notes_on_the_results": {"warnings": ["Sr₃BiN's bare levels, and so the dipole, are those of its partly filled plane, and may be far from a real surface's. So may the line-up, where the crystals hardly bond.", "In the slab of AgYTe₂, the elements' potentials have shifted from the bulk's by amounts that differ by 0.36 eV, and their mean places its edges.", "The joined cell has rearranged, moving an atom of Y in AgYTe₂ by 1.4 Å, and another search could end elsewhere.", "The comparison with measurements had no search of the whole zone, and took every spin–orbit shift from r²SCAN, so it doesn't test how the edges of Sr₃BiN are found here."]}, "run_times": ["structure search with the learned potential PET-MAD and D3 (180 atoms): 485 s on 16 vCPUs (AMD EPYC).", "r²SCAN+rVV10 potentials and edges of a bulk crystal in our DFT code, 2 runs (5 to 8 atoms): 5 to 6 s each on 16 vCPUs (AMD EPYC).", "HSE06 band edges of a bulk crystal in our DFT code, 2 runs (5 to 8 atoms): 6 to 19 s each on 16 vCPUs (AMD EPYC).", "r²SCAN+rVV10 relaxation of a slab in our DFT code, 3 runs (80 to 180 atoms): 85 to 1,030 s each on 16 vCPUs (AMD EPYC).", "r²SCAN+rVV10 single point of a slab in our DFT code, 3 runs (80 to 180 atoms): 42 to 350 s each on 16 vCPUs (AMD EPYC).", "HSE06 band edges of Sr₃BiN, at listed points and over the zone, in our DFT code (5 atoms): 8 s on 16 vCPUs (AMD EPYC).", "HSE06 band edges of Sr₃BiN over the zone, without and with spin–orbit coupling, each started from r²SCAN, in our DFT code (5 atoms): 65 s on 16 vCPUs (Intel Xeon).", "HSE06 band edges of AgYTe₂, at listed points and over the zone, in our DFT code (8 atoms): 19 s on 16 vCPUs (AMD EPYC)."]}